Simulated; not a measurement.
{"subject": "Segregation of C to the Σ3 (111)[1-10] symmetric tilt boundary of Cu (fcc)", "series": ["Guests at the Σ3 (111)[1-10] symmetric tilt boundary of Cu (fcc), in which the guest changes", "C at the grain boundaries of Cu (fcc), in which the boundary changes", "C at the Σ3 (111)[1-10] symmetric tilt boundary of fcc metals, in which the host changes"], "method": "Plane-wave PAW r²SCAN, at a cutoff of 450 eV, with no spin–orbit coupling, zero-point energy or entropy. The periodic cell has 144 sites and one guest for every 0.66 nm² of the boundary, 8.8 Å from its images. Its size is fixed, and its second boundary, whose atoms are held, is 12.4 Å away. The learned potential PET-MAD proposed forms at the boundary from 33 starts. r²SCAN relaxed 4 of those forms, mostly the likeliest to be lowest. The perfect crystal, in a cell of 108 sites, was searched likewise. The starts had the guest both on sites and in holes, and an atom that it replaces goes to the perfect crystal. A guest beside a vacancy wasn't tried, and a large one may lie lower there. Relaxations ran to 0.015 eV/Å, looser than the program's default, on 6 k-points with a Gaussian smearing of 0.25 eV. Each energy is a single point on 35 k-points, at a smearing of 0.15 eV, with a search for lower electronic states, extrapolated to no smearing. In those the program solves a few k-points and interpolates to the rest, which isn't its default, and the search's trials take a coarser mesh. The other cells' meshes are about as dense. The other methods are such single points on r²SCAN's lowest structures, scaled to their own volume of Cu: PBEsol (390 eV, lengths × 0.9964) and RPBE (390 eV, lengths × 1.0269). Neighbours are an element's atoms up to 1.25 times as far as its nearest. A segregation energy is a form's energy less that of the guest's lowest form in the perfect crystal, so a negative one means that the boundary binds it. Whether the guest would dissolve or precipitate isn't tested.", "known_errors": "In our tests on 14 cases in metals, twice the area moved the lowest segregation energy by 0.04 eV on average (6% of the mean size, and at most 0.20 eV), and the change in the work of separation by 0.05 eV on average (5% of the mean size, and at most 0.39 eV). Harder searches on other potentials found a form over 0.05 eV lower, in the bulk or at the boundary, in none of 40 random cases, and on the faces in 1 of 40.", "lab_check": "This sort missed its lab check, of segregation energies in metals. Differences between guests' enthalpies in one metal were off by 0.43 eV, or 139% of their measured size. The median of three of our higher-energy boundaries stood for a polycrystal. Ours is the lowest site's energy at 0 K, while a measurement is made hot, and averages over many sites.", "clean_boundary": {"method": "r²SCAN", "crystal": "fcc", "sigma": 3, "disorientation_deg": 60.0, "energy_J_m2": 0.024, "excess_volume_A": -0.0, "work_of_separation_J_m2": 3.15, "roomiest_hole_radius_A": 1.79, "roomiest_hole_radius_in_the_bulk_A": 1.79, "repeat_in_coincidence_cells": 1, "found_by": "A search of 3,379 trials on interatomic potentials, ranked by the learned PET-MAD, varied the grains' slide, the boundary's number of atoms and its repeat, at the crystal's composition. r²SCAN relaxed the lowest candidates, and this is the lowest of those that ended soundly, or the simplest that ties with it."}, "in_the_perfect_crystal": [{"form": "interstitial", "r²SCAN": {"nearest_site_of_the_clean_cell_A": 1.79, "guest_to_neighbours_A": {"Cu": [1.9, 1.9, 1.91, 1.91, 1.91, 1.91]}, "guest_Voronoi_volume_A3": 6.9, "largest_move_of_the_host_A": 0.12, "guest_Bader_charge_e": -1.01}}, {"form": "off its site, with one Cu site left empty 1.6 Å away", "r²SCAN": {"site_without_the_guest": {"neighbours": "12 Cu at a mean 2.53 Å", "Voronoi_volume_A3": 11.4}, "guest_off_that_site_A": 1.55, "guest_to_neighbours_A": {"Cu": [1.89, 1.89, 1.89, 1.89, 2.04]}, "guest_Voronoi_volume_A3": 9.7, "largest_move_of_the_host_A": 0.09, "guest_Bader_charge_e": -0.89, "above_the_lowest_eV": 1.0}}], "at_the_boundary": [{"form": "interstitial, 1.0 Å from the plane", "such_places_per_nm2": 36.13, "r²SCAN": {"nearest_site_of_the_clean_cell_A": 1.76, "guest_to_neighbours_A": {"Cu": [1.91, 1.91, 1.91, 1.91, 1.91, 1.91]}, "guest_Voronoi_volume_A3": 6.9, "largest_move_of_the_host_A": 0.15, "guest_Bader_charge_e": -1.01, "segregation_energy_eV": -0.04}}, {"form": "interstitial, 3.1 Å from the plane", "such_places_per_nm2": 36.13, "r²SCAN": {"nearest_site_of_the_clean_cell_A": 1.76, "guest_to_neighbours_A": {"Cu": [1.9, 1.9, 1.9, 1.91, 1.91, 1.91]}, "guest_Voronoi_volume_A3": 6.9, "largest_move_of_the_host_A": 0.14, "guest_Bader_charge_e": -1.01}}, {"form": "off its site, 1.2 Å from the plane, with one Cu site left empty 1.6 Å away", "such_places_per_nm2": 36.13, "r²SCAN": {"site_without_the_guest": {"neighbours": "12 Cu at a mean 2.53 Å", "Voronoi_volume_A3": 11.4}, "guest_off_that_site_A": 1.6, "guest_to_neighbours_A": {"Cu": [1.89, 1.89, 1.89, 1.89, 2.03]}, "guest_Voronoi_volume_A3": 9.7, "largest_move_of_the_host_A": 0.1, "guest_Bader_charge_e": -0.89, "segregation_energy_eV": 0.95}}, {"form": "off its site, 0.9 Å from the plane, with one Cu site left empty 1.6 Å away", "such_places_per_nm2": 18.06, "r²SCAN": {"site_without_the_guest": {"neighbours": "12 Cu at a mean 2.53 Å", "Voronoi_volume_A3": 11.4}, "guest_off_that_site_A": 1.6, "guest_to_neighbours_A": {"Cu": [1.88, 1.88, 1.89, 1.89, 2.01]}, "guest_Voronoi_volume_A3": 9.6, "largest_move_of_the_host_A": 0.12, "guest_Bader_charge_e": -0.89, "segregation_energy_eV": 1.01}}], "lowest_form": {"segregation_energy_eV": {"r²SCAN": -0.04, "PBEsol": -0.04, "RPBE": -0.03}, "agreement": "In r²SCAN, PBEsol and RPBE the value is within 0.05 eV of zero."}, "cohesion": {"method": "The cell is parted at the weakest cut that was found for the clean boundary (others may be as weak) by 13 Å of vacuum, with a dipole correction, and relaxed. The change in the work of separation is the guest's energy on the faces less that in its lowest form at the boundary (Rice and Wang's measure), so a positive one strengthens it and a negative one embrittles it. This is ideal brittle parting, with no plasticity, and it matters only as far as the guest gathers there. r²SCAN relaxed 3 of the potential's forms on the faces.", "lab_check": "This sort passed its lab check, of the sign of a guest's effect on cohesion in metals. Most of those measurements are loose, and the size of the change is unchecked.", "with_the_guest_in_its_lowest_form_on_or_just_under_either_face": {"form": "added, 0.7 Å beneath the outermost plane of a face", "r²SCAN": {"guest_to_neighbours_A": {"Cu": [1.87, 1.87, 1.87, 1.99, 1.99, 1.99]}, "guest_Voronoi_volume_A3": 7.3, "largest_move_of_the_host_A": 0.27, "guest_Bader_charge_e": -1.0, "change_in_work_function_eV": 0.02, "segregation_energy_eV": -0.3}, "change_in_work_of_separation_eV_per_guest": {"r²SCAN": -0.26, "PBEsol": -0.25, "RPBE": -0.19}, "at_this_coverage": {"r²SCAN": {"J_m2": -0.06, "percent_of_the_clean_work": -2.0}}, "agreement": "The methods agree on the sign. In r²SCAN, PBEsol and RPBE it lowers the work of separation of the boundary. They span 0.07 eV, or 27% of the largest."}, "with_the_guest_left_where_that_cut_finds_it": "the same form"}, "structure": {"about": "The lowest form at the boundary, relaxed in r²SCAN, in Å, from the guest outwards. The boundary is normal to z.", "cell": [[7.585, -4.379, 0.0], [7.585, 4.379, 0.0], [0.0, 0.0, 24.772]], "atoms": "C 0.00 0.00 0.00; Cu -1.34 -0.77 -1.12; Cu 0.00 1.54 -1.12; Cu 1.34 -0.77 -1.11; Cu -1.34 0.77 1.12; Cu 0.00 -1.55 1.12; Cu 1.34 0.77 1.12; Cu 2.55 -1.47 1.04; Cu -2.55 -1.47 1.04; Cu 0.00 2.94 1.04; Cu -2.55 1.47 -1.05; Cu 0.00 -2.94 -1.05; Cu 2.55 1.47 -1.05; Cu 0.01 0.00 -3.16; Cu -1.26 -0.74 3.15; Cu 0.01 1.46 3.15; Cu 1.28 -0.74 3.15; Cu -3.81 -0.73 -1.05; Cu 3.81 0.73 1.04; Cu -3.81 0.74 1.04; Cu 3.81 -0.73 -1.05; Cu -2.54 0.00 -3.14; Cu -1.27 2.20 -3.14; Cu -1.26 -2.21 -3.14; Cu 1.28 2.20 -3.14; Cu 1.27 -2.21 -3.14; Cu 2.55 0.00 -3.14; Cu -2.55 1.47 3.13; Cu 0.00 -2.95 3.13; Cu 2.56 1.47 3.13; Cu -3.78 -0.72 3.11; Cu -1.27 3.63 3.11; Cu -2.51 -2.92 3.11; Cu 1.27 3.63 3.11; Cu 2.52 -2.92 3.11; Cu 3.79 -0.72 3.11; Cu 0.01 -0.01 5.20; Cu 5.04 -1.45 1.04; Cu -5.04 -1.45 1.04; Cu -5.04 1.45 -1.05; Cu 5.05 1.44 -1.05; Cu -3.78 -2.19 -3.12; Cu 0.01 4.37 -3.12; Cu 3.79 -2.19 -3.12; Cu -1.26 0.73 -5.19; Cu 0.01 -1.47 -5.19; Cu 1.28 0.73 -5.19; Cu -2.52 0.00 5.18; Cu -1.26 2.18 5.18; Cu -1.25 -2.20 5.18; Cu 1.28 2.18 5.18; Cu 1.27 -2.20 5.18; Cu 2.54 0.00 5.18; Cu -5.05 0.00 -3.12; Cu -2.51 -1.46 -5.19; Cu 5.06 0.00 -3.12; Cu 0.01 2.91 -5.19; Cu 2.54 -1.46 -5.19; Cu -6.31 -0.71 -1.05; Cu -6.32 0.71 1.04; Cu 6.32 0.71 1.04; Cu 6.32 -0.72 -1.05; Cu -3.79 0.73 -5.19; Cu -2.52 2.92 -5.19; Cu 3.81 0.73 -5.18; Cu -3.77 -2.19 5.17; Cu 0.01 4.36 5.18; Cu -3.79 2.19 5.18; Cu -5.05 0.00 5.17; Cu 5.06 -0.01 5.17; Cu -5.04 -1.46 -5.18; Cu -1.25 0.72 7.25; Cu 0.01 -1.47 7.24; Cu 1.28 0.72 7.24; Cu -1.25 -0.74 -7.25; Cu 0.02 1.45 -7.25; Cu 1.28 -0.74 -7.25; Cu -2.51 -1.47 7.24; Cu 0.01 2.91 7.24; Cu -2.51 1.45 -7.24; Cu 2.54 -1.47 7.24; Cu 0.02 -2.93 -7.24; Cu 2.55 1.45 -7.24; Cu -3.78 0.72 7.23; Cu -2.52 2.91 7.23; Cu -6.31 0.72 -5.18; Cu -3.77 -0.74 -7.24; Cu -1.25 3.64 -7.24; Cu 3.81 0.72 7.23; Cu -2.51 -2.93 -7.24; Cu 1.28 3.64 -7.24; Cu 6.33 0.72 -5.18; Cu 3.81 -0.74 -7.24; Cu -5.04 -1.46 7.23; Cu -5.04 1.45 -7.24; Cu 0.02 -0.01 -9.30; Cu -1.25 -0.74 9.30; Cu 0.02 1.45 9.30; Cu 1.28 -0.74 9.30; Cu -6.31 0.72 7.23; Cu -2.51 -0.01 -9.30; Cu -1.24 2.18 -9.30; Cu -1.24 -2.20 -9.30; Cu 1.29 2.18 -9.30; Cu 6.33 0.72 7.23; Cu 1.29 -2.20 -9.30; Cu 2.55 -0.01 -9.30; Cu -2.51 1.45 9.29; Cu 0.02 -2.93 9.29; Cu 2.55 1.45 9.29; Cu -3.78 -0.74 9.29; Cu -1.25 3.64 9.29; Cu -2.51 -2.93 9.29; Cu 3.81 -0.74 9.29; Cu -3.77 2.18 -9.30; Cu -3.77 -2.20 -9.30; Cu 0.02 4.36 -9.30; Cu -5.03 -0.01 -9.30; Cu 5.08 -0.01 -9.30; Cu -5.04 1.45 9.29; Cu -6.30 -0.74 9.29; Cu 0.02 -0.01 11.35; Cu -1.24 0.71 -11.36; Cu 0.03 -1.48 -11.36; Cu 1.29 0.71 -11.36; Cu -2.51 -0.01 11.35; Cu -1.24 2.18 11.35; Cu -1.24 -2.20 11.35; Cu 1.29 2.18 11.35; Cu 1.29 -2.20 11.35; Cu 2.55 -0.01 11.35; Cu -2.50 -1.48 -11.36; Cu 0.03 2.90 -11.36; Cu 2.56 -1.48 -11.36; Cu -3.76 0.71 -11.36; Cu -2.50 2.90 -11.36; Cu -1.24 -3.67 -11.36; Cu 3.82 0.71 -11.36; Cu -3.77 2.18 11.35; Cu -3.77 -2.20 11.35; Cu 0.02 4.37 11.35; Cu -5.03 -0.01 11.35; Cu 5.08 -0.01 11.35; Cu -5.03 -1.48 -11.36; Cu -6.29 0.71 -11.36"}, "run_times": ["relaxations with the learned potential PET-MAD, which propose the guest's sites, 3 runs (108 to 144 atoms): 87 to 183 s each on 16 vCPUs (Intel Xeon).", "r²SCAN relaxation, 9 runs (108 to 145 atoms): 95 to 325 s each on 8 vCPUs (AMD EPYC).", "r²SCAN single point, with a search for lower electronic states, in the DFT code, 3 runs (108 to 144 atoms): 354 to 921 s each on 16 vCPUs (AMD EPYC).", "r²SCAN single point, with a search for lower electronic states, in the DFT code, 4 runs (109 to 145 atoms): 40 to 63 s each on one H100.", "r²SCAN single point, with a search for lower electronic states, in the DFT code, 3 runs (108 to 145 atoms): 35 to 57 s each on one H200.", "PBEsol stresses of the perfect crystal, for its lattice, in the DFT code (1 atoms): 4 s on 16 vCPUs (AMD EPYC).", "PBEsol single point, with a search for lower electronic states, in the DFT code, 2 runs (108 to 109 atoms): 428 to 594 s each on 8 vCPUs (AMD EPYC).", "RPBE stresses of the perfect crystal, for its lattice, in the DFT code (1 atoms): 5 s on 16 vCPUs (AMD EPYC).", "RPBE single point, with a search for lower electronic states, in the DFT code, 2 runs (108 to 109 atoms): 426 to 596 s each on 8 vCPUs (AMD EPYC).", "PBEsol single point, with a search for lower electronic states, in the DFT code, 3 runs (144 to 145 atoms): 26 to 40 s each on one H200.", "PBEsol single point, with a search for lower electronic states, in the DFT code (144 atoms): 23 s on one H100.", "RPBE single point, with a search for lower electronic states, in the DFT code, 2 runs (144 to 145 atoms): 26 to 27 s each on one H100.", "r²SCAN relaxation (144 atoms): 144 s on 16 vCPUs (AMD EPYC).", "r²SCAN relaxation, 3 runs (145 atoms): 12 s each on one H100.", "r²SCAN relaxation (144 atoms): 19 s on one H200.", "RPBE single point, with a search for lower electronic states, in the DFT code, 2 runs (144 to 145 atoms): 38 to 42 s each on one H200."]}